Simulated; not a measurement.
{"reaction": "MoOCl4 + cyclo[CH2SiH2CH2SiH2] → MoO(CH2SiH2CH2SiH2Cl)Cl3", "site": "cyclo[CH2SiH2CH2SiH2] stands for a carbosilane ring of two Si. The surface is a low-k SiOCH.", "what": "Exchange, which opens the ring. It breaks Mo–Cl and Si–C, and makes Mo–C and Si–Cl.", "about": "In area-selective deposition, unwanted growth often starts at a few sites or flaws of the surface that should stay bare. This is one first reaction at such a site, of a precursor, a fragment of one, an inhibitor, a co-reactant or a by-product. The second reactant is a small molecule that stands for one site of a surface, and its other groups only cap the bonds that would go on into the solid. It's free in the gas, so it lacks the solid's stiffness, crowding and neighbouring sites, and a cap that bends round and binds can set a value or a trend. Each molecule is taken as a monomer, though some dimerise, as many of Al's do. The entropies and rates are those of two free molecules, so they don't give a chance of sticking to a surface. The reaction was listed by rule, so the same pair may react faster in another way, and its molecules may never have been made. A complex may be held by a cap, and needn't be the lowest. Formulas show which atoms were joined at the start, and no multiple bonds.", "method": {"program": "PySCF 2.15.1, in Gaussian basis sets with density fitting. Elements beyond Kr have scalar-relativistic core potentials, and lighter ones no relativity.", "search": "The learned potential OrbMol-v2 searched each molecule's shapes, conformers and spins. It sought the path from random guesses with the bonds half made, and by drawing the free molecules together, and followed each saddle down on both sides. Isomers of one complex are taken to interconvert freely.", "structures": "The lowest few forms of each molecule and the lowest path's saddles were relaxed in ωB97X-D3(BJ), in def2-TZVP with def2-SVP on C and H. So were that path's intermediates, and the reactants' complex and the deepest one where the potential binds them by over 34 kJ/mol, in one whole spin. That functional also gave the harmonic vibrations (by finite differences), the dipoles, the Mayer bond orders and the Hirshfeld charges, whose free atoms are spherical, spin-restricted Hartree–Fock ones. A structure that is marked as repeated is ωB97X-V's instead, as are its vibrations.", "energies": "Single points on those structures in def2-TZVPD, with no counterpoise correction. ωB97M-V is the main method, and each molecule has the spin that is lowest in it. Open shells are unrestricted, and so is a singlet saddle, pair's complex or molecule with a partly filled d shell, where ωB97X-D3(BJ) finds that lower. Those states were tested for stability only in that functional, from which the others start. The d⁰ molecules of Cr, Ru and Os were tested too, unless a doubt says otherwise, but are taken as open shells only where all four functionals prefer that by 8 kJ/mol or more, since exact exchange favours it. Other singlet molecules are restricted and untested. r²SCAN has no exact exchange, and usually puts barriers too low. Spin–orbit coupling is left out, but for the levels of free O, OH and halogen atoms, which are from separate first-order PBE0 runs in our DFT code.", "thermal_terms": "Ideal gases at 1 bar, of rigid rotors with unscaled harmonic vibrations, each in one conformer. The entropy of modes under about 100 cm⁻¹ is damped by Grimme's formula. All the methods share these terms.", "rates": "Transition-state theory from the free reactants over each saddle, with Eckart's tunnelling. That is in series with their meeting, as hard spheres 5 Å across, and with the products' parting, by detailed balance with such a meeting (or for a single product, with its falling apart at kT/h). They're forward rates, in the limit of high pressure, with any complex in a steady state. An error of 10 kJ/mol changes one eightfold at 300 °C. The shared entropies' error can be tenfold too, and isn't in the spread."}, "known_errors": ["Against measurements on small molecules, ωB97M-V missed three of our five marks. Its reaction enthalpies are off by 7 kJ/mol on average (8%) in 27 cases with no transition metal, which passed, and by 20 (24%) in 14 with one, which missed. Its 16 rates of abstraction are off threefold on average, which passed. Its 12 other rates are off twentyfold, and their changes between like cases by 106%, which missed. The worst are its only two of transition metals: Ti(NMe2)4 with NH3 is ten million times too slow, for no known reason, and Fe(CO)4 with H2, which changes spin, 20,000 times too fast. Its 20 activation energies are off by 7 kJ/mol (42%), which missed. In that order CCSD(T), which lacks that Ti case, is off by 6%, 16%, elevenfold, eightfold and 21%. Four more cases have no calculated rate. Nearly all the rates are of silanes and germanes, and none is of Mo, W, Ru, Rh or Ir, nor of an exchange between centres, a silylation, an addition to an oxo or a transfer of O.", "In 47 random cases with a rate, most of them small, a separate search from other random starts gave one over ten times higher in 1 (2%), by 300,000 times, and over ten times lower in 2.", "DFT refines only the potential's lowest saddle for a stage, unless that fails. ", "No site's model was checked against a measurement on a surface. So a small difference between two sites may be chance."], "molecules": {"MoOCl4": {"spin": "singlet", "reacting_bonds": ["Mo–Cl 2.27 Å, order 1.09"], "charges_e": ["Mo +0.82"], "dipole_D": 0.01, "symmetry_number": 4}, "cyclo[CH2SiH2CH2SiH2]": {"spin": "singlet", "reacting_bonds": ["Si–C 1.89 Å, order 1.03"], "charges_e": ["Si +0.34"], "dipole_D": 0.4, "symmetry_number": 2}, "MoO(CH2SiH2CH2SiH2Cl)Cl3": {"spin": "singlet", "reacting_bonds": ["Mo–C 2.14 Å, order 0.97", "Si–Cl 2.06 Å, order 1.10"], "charges_e": ["Mo +0.80", "Si +0.35"], "dipole_D": 1.92, "symmetry_number": 1}}, "the_parted_bond_in_the_product": "Mo–Cl 5.78 Å, order 0.00", "reaction_enthalpy_at_298_K_kJ_mol": {"ωB97M-V": -116.0, "PW6B95-D3(BJ)": -105.8, "PBE0-D3(BJ)": -105.9, "r²SCAN-D4": -92.5, "range": "23.5 kJ/mol, 22% of their mean size", "signs": "agree"}, "of_which_zero_point_kJ_mol": 8.8, "reaction_entropy_at_298_K_J_mol_K": -156.2, "ωB97M-V_reaction_free_energy_at_1_bar_kJ_mol": {"100 °C": -56.6, "200 °C": -39.4, "300 °C": -22.2, "400 °C": -4.9}, "paths": [{"whole_spin": "singlet", "tries": 128, "path": "The lowest found. A lower one may exist.", "stages": [{"repeated": "So it was repeated in ωB97X-V, which gave any structure and vibrations here. ", "imaginary_mode_cm-1": "225i", "enthalpy_over_the_free_reactants_at_298_K_kJ_mol": {"ωB97M-V": 105.8, "PW6B95-D3(BJ)": 97.1, "PBE0-D3(BJ)": 101.1, "r²SCAN-D4": 109.9, "range": "12.8 kJ/mol, 12% of their mean size", "signs": "agree"}, "of_which_zero_point_kJ_mol": 3.5, "entropy_at_298_K_J_mol_K": -175.0, "parting": ["Mo–Cl 2.59 Å, order 0.63", "Si–C 2.12 Å, order 0.60"], "forming": ["Mo–C 2.30 Å, order 0.66", "Si–Cl 2.56 Å, order 0.42"], "charge_on_the_first_reactants_atoms_e": -0.06, "structure_Å": "Mo 0.00 0.00 0.00; Cl 1.12 0.66 1.91; Cl 1.88 -1.77 -0.07; Cl -0.94 -1.00 -1.89; Cl 1.24 1.29 -1.37; O -1.33 0.90 0.34; C 0.42 -4.44 1.10; H 1.51 -4.54 1.16; H -0.06 -5.43 1.06; Si -0.17 -3.30 -0.26; H 0.44 -3.46 -1.60; H -1.61 -3.63 -0.47; C -0.85 -1.83 1.10; H -1.95 -1.77 1.03; H -0.52 -1.11 1.88; Si -0.29 -3.25 2.33; H 0.67 -2.65 3.28; H -1.53 -3.70 3.02"}]}], "rates": {"°C": [100, 200, 300, 400], "log10_rate_constant_cm3_per_molecule_and_s": {"ωB97M-V": [-30.4, -27.1, -25.0, -23.4], "PW6B95-D3(BJ)": [-29.2, -26.2, -24.2, -22.8], "PBE0-D3(BJ)": [-29.8, -26.6, -24.6, -23.1], "r²SCAN-D4": [-31.0, -27.6, -25.4, -23.8], "range": [1.8, 1.4, 1.2, 1.0]}, "ωB97M-V_log10_chance_per_collision": [-20.8, -17.6, -15.5, -14.0], "ωB97M-V_limited_at_300_°C_by": "a saddle", "ωB97M-V_tunnelling_factor_at_the_highest_saddle": [1.0, 1.0, 1.0, 1.0]}, "run_times": ["search over shapes, conformers and spins, with the learned potential OrbMol-v2, 3 runs (6 to 18 atoms): 24 to 55 s each on 4 vCPUs (AMD EPYC, Intel Xeon).", "ωB97X-D3(BJ) relaxations and vibrations, and single points in four functionals, in PySCF (6 atoms): 326 s on 8 vCPUs (AMD EPYC).", "ωB97X-D3(BJ) relaxations and vibrations, and single points in four functionals, in PySCF (12 atoms): 348 s on 4 vCPUs (AMD EPYC).", "ωB97X-D3(BJ) relaxations and vibrations, and single points in four functionals, in PySCF (18 atoms): 2,672 s on 16 vCPUs (AMD EPYC).", "search for a reaction's path, with the learned potential OrbMol-v2, 2 runs (18 atoms): 360 to 656 s each on 16 vCPUs (AMD EPYC, Intel Xeon).", "ωB97X-D3(BJ) saddle search and vibrations, and single points in four functionals, in PySCF (18 atoms): 2,030 s on 16 vCPUs (AMD EPYC).", "ωB97X-V saddle search and vibrations, and single points in four functionals, in PySCF (18 atoms): 2,383 s on 32 vCPUs (AMD EPYC)."]}